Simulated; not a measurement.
{"material": "Pm-3m ScAl₃(100) on F-43m ScPtSb(100)", "family": "metals on semiconductors and insulators", "design": {"substrate": "ScPtSb", "film": "ScAl3", "fit": 1}, "method": "One abrupt interface between two stoichiometric slabs in vacuum, at 0 K, with the film strained to the substrate. Indices are on the axes of each space group's standard setting. Each crystal was relaxed beforehand in r²SCAN+rVV10 in VASP. The learned potential PET-MAD ranked its faces and endings, and with D3 chose the arrangement, and but for magnetic metals and some other magnets set the film's thinning and inner displacements and each slab's far face, which DFT holds as they are. r²SCAN+rVV10 in our DFT code (PAW, 480 eV, dipole correction) relaxed up to 6 Å on each side of the interface, and the same atoms of each slab alone, for up to three pairs of endings. The values are those of the pair with the highest work of separation less the cost of its two cuts, which is the potential's less what the bare slabs gain in DFT. Band edges are those of the unstrained bulk crystals in HSE06, plus any spin–orbit shift from r²SCAN in VASP, lined up by the atoms' potentials in each slab's middle, and followed to the interface along any field there.", "check_against_measurements": {"summary": "The barriers were compared with published measurements on 249 pairs, whatever face was measured and with a pair's two barriers related by its measured gap, and were 0.45 eV off for electrons and 0.53 for holes (root mean square), with the largest misses on wide gaps. Their differences between two substrates under one metal beat predicting none, though for electrons only narrowly without the gaps of over 5 eV, but those between two metals on one substrate didn't: they were 0.44 eV off against 0.38, though 70% of those measured at 0.2 eV or more had the right sign. The works were compared with those of 62 pairs, mostly from liquid drops on ceramics or glass and then raised by 28% (the median by which the solid metals' calculated surface energies exceed their liquids' measured surface tensions), and were 0.76 J/m² too high on average, most of all on nitrides, SiC and diamond, and their differences were worse than predicting none (1.04 against 0.54 J/m²). The dipole is unchecked. Where two metals' barriers were calculated to differ by 0.65 eV or more, the measured difference was typically a third of that, so a ranking of metals is the calculation's, and may not hold in real contacts. The 25 electron barriers that were calculated at 0.6 eV or less, with 1.5 eV or more for holes, were 0.5 eV too low on average. About a fifth of the library was added after this comparison: most of its magnets, ordered alloys and semimetals, every crystal of over 24 atoms, and those with Pr, Nd or a noble gas. Eleven electron barriers with those metals, seven of them Cr's, were then 0.77 eV off, or 0.43 without Cr on BN, which was 2.2 eV too low. Three more were stopped unfinished.", "properties": {"electron barrier": {"bar": "missed, with an error in a change of substrate of 0.63 eV, against a bar of 0.40 and 1.31 for predicting no change", "least_change_taken_as_resolved": "0.65 eV"}, "hole barrier": {"bar": "missed, with an error in a change of substrate of 0.80 eV, against a bar of 0.40 and 1.71 for predicting no change", "least_change_taken_as_resolved": "0.8 eV"}}, "failed": {"a barrier's change between two metals on one substrate": "an error of 0.44 eV, against a bar of 0.40 and 0.38 for predicting no change", "work of separation": "an error in a change of 1.04 J/m², against a bar of 0.45 and 0.54 for predicting no change"}}, "known_limit": "Against measurements of liquid metals on crystals with a gap, this method's works of separation did worse than predicting no change. They are those of ideal, clean faces, and can be many times the measured ones, above all on diamond, SiC and nitrides. Our DFT code often warns that a k-mesh, which is shifted off Γ, lacks the crystal's symmetry. For 107 bulk crystals with that warning, the HSE06 gaps were within 0.1 eV of VASP's. Its effect on the slabs is untested.", "warnings": ["Nothing tests how far the two crystals would react in time, or whether this interface could be grown. Other faces, endings or oxygen contents can give very different values."], "caution": "Some of these results are doubtful; see the notes after them.", "substrate": {"formula": "ScPtSb", "space_group": "F-43m", "lattice_lengths_A": [6.338, 6.338, 6.338], "face": "(100)", "cells_in_the_ending": 2, "outer_planes_before_relaxing": "Pt, Sc₂Sb₂ at 1.6 Å", "on_the_relaxed_bare_face": "each element's outermost atom lies at a depth of 0.0 Å for Pt, 1.0 Å for Sb and 1.2 Å for Sc", "hse06_gap_eV": 0.78, "r2scan_rvv10_gap_without_spin_orbit_coupling_eV": 0.75, "spin_orbit_coupling_included": true, "bare_ionisation_energy_eV": 3.99, "bare_electron_affinity_eV": 3.22}, "film": {"formula": "ScAl3", "space_group": "Pm-3m", "lattice_lengths_A": [4.079, 4.079, 4.079], "face": "(100)", "cells_in_the_ending": 1, "outer_planes_before_relaxing": "Al₂, ScAl at 2.0 Å", "on_the_relaxed_bare_face": "each element's outermost atom lies at a depth of 0.0 Å for Al and 2.2 Å for Sc", "note": "The lattice lengths are the unstrained crystal's, and the bare levels the strained film's.", "bare_work_function_eV": 4.37}, "fit": "5 cells of ScAl₃(100) on 4 of ScPtSb(100), with [02-1] along [01-1], in 80.4 Å² and 144 atoms; the film is strained by −1.7% and −1.7% in the plane and +1.3% along its normal", "values": {"electron_barrier_eV": 0.91, "hole_barrier_eV": -0.13, "work_of_separation_J_per_m2": 2.42, "shortest_distance_across_A": 2.48, "interface_dipole_eV": 0.25}, "standard_errors": {"electron_barrier_eV": 0.2, "hole_barrier_eV": 0.2, "interface_dipole_eV": 0.2}, "definitions": {"electron_barrier_eV": "The substrate's conduction edge less the Fermi level.", "hole_barrier_eV": "The Fermi level less the substrate's valence edge.", "work_of_separation_J_per_m2": "The energy to part the interface into two relaxed slabs, with the film still strained.", "shortest_distance_across_A": "The shortest distance between an atom of the substrate and one of the film.", "interface_dipole_eV": "How far joining raises the film's levels against the substrate's, from where a common vacuum level puts them.", "standard_errors": "Rough allowances for tied endings, a field in a slab, charge in r²SCAN's bands or a semimetal's gap on the k-mesh. They aren't statistical, and leave out the method's own error."}, "search": ["the learned potential PET-MAD, with D3's dispersion, relaxed 32 placings of 2 pairs of endings, and has a work of separation of 2.61 J/m² for this one", "ScPtSb(100) is made neutral by a partly filled outer plane, and ends, before relaxing and in 2 cells of its face, in Pt, Sc₂Sb₂ at 1.6 Å", "ScAl₃ ends, before relaxing and in one cell of its face, in Al₂, ScAl at 2.0 Å"], "other_endings": ["in the same DFT with ScAl₃ ending in ScAl, Al₂ at 2.0 Å, which ranks 0.37 J/m² behind: electron barrier 0.86 eV, hole barrier −0.08 eV, dipole −0.37 eV and work of separation 2.02 J/m², with a bare work function of 3.70 eV for ScAl₃ and Al–Pt nearest across (its joined cell's furthest atom, of Sc, moved 0.29 Å; less sure, for a negative barrier)"], "bonding": "shortest distance across 2.48 Å (Al–Pt, the film's atom first); contacts within 1.17 times their covalent radii and 0.7 Å of both atoms' shortest: Al–Pt 10.0 per nm² at 2.48–2.54 Å, Al–Sc 7.5 per nm² at 3.03–3.40 Å", "structure": {"cell_A": [[0.0, 8.964, 0.0], [-8.964, 0.0, 0.0], [0.0, 0.0, 48.0]], "symbols": "Pt Sc Sb Sc Sb Pt Pt Sc Sb Sc Sb Pt Pt Sc Sb Sc Sb Pt Pt Sc Sb Sc Sb Pt Pt Sc Sb Sc Sb Pt Pt Sc Sb Sc Sb Pt Pt Sc Sb Sc Sb Pt Pt Sc Sb Sc Sb Pt Pt Sc Sb Sc Sb Pt Pt Sc Sb Sc Sb Pt Pt Sc Sb Sc Sb Pt Pt Sc Sb Sc Sb Pt Pt Sc Sb Sc Sb Pt Pt Sc Sb Sc Sb Pt Sc Al Al Al Sc Al Al Al Sc Al Al Al Sc Al Al Al Sc Al Al Al Sc Al Al Al Sc Al Al Al Sc Al Al Al Sc Al Al Al Sc Al Al Al Sc Al Al Al Sc Al Al Al Sc Al Al Al Sc Al Al Al Sc Al Al Al", "substrate_atoms": 84, "positions_from_the_learned_potential_A": [[-2.24, 4.48, 7.35], [-4.51, 4.48, 8.53], [-6.72, 6.55, 8.35], [-8.93, 4.48, 8.53], [-6.72, 2.42, 8.34], [-8.96, 6.72, 10.05], [-8.96, 2.24, 10.05], [-6.72, 2.25, 11.61], [-0.0, 4.48, 11.63], [-2.24, 2.24, 11.61], [-8.96, 0.0, 11.63], [-2.24, 4.48, 13.2], [-6.72, 4.48, 13.2], [-4.48, 4.48, 14.78], [-2.24, 2.24, 14.78], [0.0, 4.48, 14.78], [-6.72, 2.24, 14.78], [0.0, 6.72, 16.37], [0.0, 2.24, 16.37], [-2.24, 6.72, 17.95], [0.0, 4.48, 17.95], [-2.24, 2.24, 17.95], [0.0, 0.0, 17.95], [-2.24, 4.48, 19.54], [-6.72, 4.48, 19.54], [-4.48, 4.48, 21.12], [-2.24, 2.24, 21.12], [0.0, 4.48, 21.12], [-6.72, 2.24, 21.12], [0.0, 6.72, 22.71], [0.0, 2.24, 22.71], [-2.24, 6.72, 24.27], [-8.96, 4.48, 24.29], [-2.24, 2.24, 24.27], [-0.01, 0.0, 24.29], [-2.23, 4.46, 25.86], [-6.73, 4.46, 25.86], [-0.03, 8.81, 27.5], [-2.23, 2.23, 27.47], [-8.94, 4.62, 27.5], [-6.74, 2.25, 27.46], [-0.01, 2.24, 29.07], [-6.72, 8.96, 7.35], [-0.03, 0.0, 8.53], [-2.24, 2.06, 8.35], [-4.45, 0.0, 8.53], [-2.24, 6.9, 8.34], [-4.48, 2.24, 10.05], [-4.48, 6.72, 10.05], [-2.24, 6.73, 11.61], [-4.48, 0.0, 11.63], [-6.72, 6.72, 11.61], [-4.48, 4.48, 11.63], [-6.72, 0.0, 13.2], [-2.24, 0.0, 13.2], [0.0, 0.0, 14.78], [-6.72, 6.72, 14.78], [-4.48, 0.0, 14.78], [-2.24, 6.72, 14.78], [-4.48, 2.24, 16.37], [-4.48, 6.72, 16.37], [-6.72, 2.24, 17.95], [-4.48, 0.0, 17.95], [-6.72, 6.72, 17.95], [-4.48, 4.48, 17.95], [-6.72, 0.0, 19.54], [-2.24, 0.0, 19.54], [0.0, 0.0, 21.12], [-6.72, 6.72, 21.12], [-4.48, 0.0, 21.12], [-2.24, 6.72, 21.12], [-4.48, 2.24, 22.71], [-4.48, 6.72, 22.71], [-6.73, 2.24, 24.27], [-4.48, 0.0, 24.3], [-6.72, 6.73, 24.27], [-4.48, 4.48, 24.3], [-6.74, 0.01, 25.86], [-2.25, 0.01, 25.86], [-4.49, 4.31, 27.48], [-6.78, 6.72, 27.4], [-4.49, 0.17, 27.48], [-2.19, 6.72, 27.4], [-4.48, 6.72, 28.79], [-0.0, 2.24, 40.64], [-6.27, 1.34, 40.65], [-7.17, 3.14, 38.61], [-8.06, 0.45, 38.61], [-0.0, 2.24, 36.52], [-6.27, 1.34, 36.51], [-7.18, 3.13, 34.45], [-8.07, 0.45, 34.46], [-0.0, 2.24, 32.38], [-6.28, 1.33, 32.34], [-7.11, 3.28, 30.31], [-8.04, 0.29, 30.33], [-5.38, 4.03, 40.64], [-2.69, 3.14, 40.65], [-3.58, 4.93, 38.61], [-4.47, 2.24, 38.61], [-5.38, 4.03, 36.52], [-2.69, 3.13, 36.51], [-3.59, 4.92, 34.46], [-4.48, 2.24, 34.46], [-5.4, 3.99, 32.42], [-2.69, 3.14, 32.34], [-3.59, 4.9, 30.33], [-4.49, 2.23, 30.16], [-7.17, 7.62, 40.64], [-4.48, 6.72, 40.65], [-5.37, 8.51, 38.61], [-6.27, 5.83, 38.61], [-7.17, 7.61, 36.52], [-4.48, 6.72, 36.51], [-5.38, 8.52, 34.46], [-6.27, 5.82, 34.46], [-7.19, 7.63, 32.45], [-4.49, 6.72, 32.37], [-5.38, 8.54, 30.33], [-6.29, 5.85, 30.32], [-3.59, 0.45, 40.64], [-0.9, 8.52, 40.65], [-1.79, 1.34, 38.61], [-2.68, 7.62, 38.61], [-3.59, 0.44, 36.52], [-0.9, 8.51, 36.51], [-1.79, 1.35, 34.46], [-2.69, 7.62, 34.46], [-3.57, 0.49, 32.42], [-0.89, 8.5, 32.4], [-1.86, 1.2, 30.31], [-2.68, 7.58, 30.33], [-1.79, 5.82, 40.64], [-8.07, 4.93, 40.65], [-8.96, 6.72, 38.61], [-0.89, 4.03, 38.61], [-1.79, 5.82, 36.52], [-8.07, 4.92, 36.51], [-0.0, 6.72, 34.47], [-0.89, 4.02, 34.46], [-1.78, 5.81, 32.44], [-8.08, 4.94, 32.39], [-0.01, 6.72, 30.1], [-0.93, 4.18, 30.33]], "relaxed_positions_A": [[-2.24, 4.48, 7.35], [-4.51, 4.48, 8.53], [-6.72, 6.55, 8.35], [-8.93, 4.48, 8.53], [-6.72, 2.42, 8.34], [-8.96, 6.72, 10.05], [-8.96, 2.24, 10.05], [-6.72, 2.25, 11.61], [-0.0, 4.48, 11.63], [-2.24, 2.24, 11.61], [-8.96, 0.0, 11.63], [-2.24, 4.48, 13.2], [-6.72, 4.48, 13.2], [-4.48, 4.48, 14.78], [-2.24, 2.24, 14.78], [0.0, 4.48, 14.78], [-6.72, 2.24, 14.78], [0.0, 6.72, 16.37], [0.0, 2.24, 16.37], [-2.24, 6.72, 17.95], [0.0, 4.48, 17.95], [-2.24, 2.24, 17.95], [0.0, 0.0, 17.95], [-2.24, 4.48, 19.54], [-6.72, 4.48, 19.54], [-4.48, 4.48, 21.12], [-2.24, 2.24, 21.12], [0.0, 4.48, 21.12], [-6.72, 2.24, 21.12], [0.0, 6.72, 22.71], [0.0, 2.24, 22.71], [-2.24, 6.71, 24.26], [-8.97, 4.48, 24.29], [-2.23, 2.23, 24.27], [0.0, -0.0, 24.29], [-2.23, 4.45, 25.86], [-6.73, 4.49, 25.84], [-0.04, 8.76, 27.53], [-2.2, 2.21, 27.42], [-8.93, 4.69, 27.53], [-6.77, 2.27, 27.42], [-0.0, 2.24, 29.07], [-6.72, 8.96, 7.35], [-0.03, 0.0, 8.53], [-2.24, 2.06, 8.35], [-4.45, 0.0, 8.53], [-2.24, 6.9, 8.34], [-4.48, 2.24, 10.05], [-4.48, 6.72, 10.05], [-2.24, 6.73, 11.61], [-4.48, 0.0, 11.63], [-6.72, 6.72, 11.61], [-4.48, 4.48, 11.63], [-6.72, 0.0, 13.2], [-2.24, 0.0, 13.2], [0.0, 0.0, 14.78], [-6.72, 6.72, 14.78], [-4.48, 0.0, 14.78], [-2.24, 6.72, 14.78], [-4.48, 2.24, 16.37], [-4.48, 6.72, 16.37], [-6.72, 2.24, 17.95], [-4.48, 0.0, 17.95], [-6.72, 6.72, 17.95], [-4.48, 4.48, 17.95], [-6.72, 0.0, 19.54], [-2.24, 0.0, 19.54], [0.0, 0.0, 21.12], [-6.72, 6.72, 21.12], [-4.48, 0.0, 21.12], [-2.24, 6.72, 21.12], [-4.48, 2.24, 22.71], [-4.48, 6.72, 22.71], [-6.73, 2.25, 24.27], [-4.48, 0.01, 24.31], [-6.72, 6.74, 24.26], [-4.48, 4.48, 24.31], [-6.73, 0.03, 25.86], [-2.23, -0.01, 25.84], [-4.49, 4.25, 27.54], [-6.73, 6.74, 27.36], [-4.47, 0.23, 27.54], [-2.24, 6.7, 27.36], [-4.48, 6.72, 28.82], [-0.0, 2.24, 40.72], [-6.28, 1.35, 40.73], [-7.17, 3.14, 38.69], [-8.06, 0.45, 38.69], [-0.0, 2.24, 36.6], [-6.28, 1.34, 36.59], [-7.18, 3.13, 34.53], [-8.07, 0.45, 34.53], [-0.0, 2.24, 32.44], [-6.25, 1.33, 32.37], [-7.12, 3.26, 30.37], [-8.02, 0.32, 30.38], [-5.38, 4.04, 40.72], [-2.69, 3.14, 40.73], [-3.58, 4.93, 38.69], [-4.48, 2.24, 38.69], [-5.38, 4.03, 36.6], [-2.69, 3.13, 36.59], [-3.59, 4.92, 34.54], [-4.48, 2.24, 34.54], [-5.42, 4.01, 32.52], [-2.72, 3.14, 32.37], [-3.62, 4.9, 30.37], [-4.48, 2.24, 30.31], [-7.17, 7.62, 40.72], [-4.48, 6.73, 40.73], [-5.38, 8.52, 38.69], [-6.27, 5.83, 38.69], [-7.17, 7.62, 36.6], [-4.48, 6.72, 36.59], [-5.38, 8.52, 34.54], [-6.28, 5.82, 34.54], [-7.17, 7.63, 32.52], [-4.48, 6.72, 32.43], [-5.35, 8.54, 30.37], [-6.28, 5.87, 30.37], [-3.59, 0.45, 40.72], [-0.9, 8.52, 40.73], [-1.79, 1.35, 38.69], [-2.68, 7.62, 38.69], [-3.59, 0.45, 36.6], [-0.9, 8.51, 36.59], [-1.79, 1.35, 34.53], [-2.69, 7.62, 34.54], [-3.55, 0.47, 32.52], [-0.88, 8.48, 32.42], [-1.85, 1.22, 30.37], [-2.68, 7.57, 30.37], [-1.8, 5.83, 40.72], [-8.07, 4.93, 40.73], [-8.96, 6.73, 38.69], [-0.89, 4.04, 38.69], [-1.8, 5.82, 36.6], [-8.07, 4.93, 36.59], [-0.0, 6.72, 34.54], [-0.9, 4.02, 34.53], [-1.8, 5.81, 32.52], [-8.09, 4.96, 32.42], [-0.0, 6.72, 30.25], [-0.95, 4.16, 30.38]], "largest_force_eV_per_A": 0.032}, "notes_on_the_results": {"warnings": ["ScPtSb's bare levels, and so the dipole, are those of its partly filled plane, and may be far from a real surface's. So may the line-up, where the crystals hardly bond.", "The Fermi level has reached r²SCAN's own valence band, whose carriers hold it back, so the barriers are less sure. The edges are read just behind the relaxed atoms.", "A negative barrier's size isn't reliable, since the edges were corrected after the charge had settled, and the k-mesh misses the band's extremum. It means that there is little or no barrier, and that the other is about the gap."]}, "run_times": ["structure search with the learned potential PET-MAD and D3 (144 atoms): 246 s on 16 vCPUs (AMD EPYC).", "r²SCAN+rVV10 potentials and edges of a bulk crystal in our DFT code (3 atoms): 5 s on 16 vCPUs (AMD EPYC).", "HSE06 band edges of a bulk crystal in our DFT code (3 atoms): 10 s on 16 vCPUs (AMD EPYC).", "r²SCAN+rVV10 relaxation of a slab in our DFT code, 5 runs (60 to 144 atoms): 33 to 354 s each on 16 vCPUs (AMD EPYC, Intel Xeon).", "r²SCAN+rVV10 single point of a slab in our DFT code, 5 runs (60 to 144 atoms): 20 to 980 s each on 16 vCPUs (AMD EPYC, Intel Xeon)."]}